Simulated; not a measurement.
{"material": "R-3m Bi₂GeTe₄(0001) on I4/mmm BaO₂(001)", "family": "junctions of semiconductors and insulators", "design": {"substrate": "BaO2", "film": "Bi2GeTe4", "fit": 1}, "method": "One abrupt interface between two stoichiometric slabs in vacuum, at 0 K, with the film strained to the substrate. Indices are on the axes of each space group's standard setting. Each crystal was relaxed beforehand in r²SCAN+rVV10 in VASP. The learned potential PET-MAD ranked its faces and endings, and with D3 chose the arrangement, and but for magnetic metals and some other magnets set the film's thinning and inner displacements and each slab's far face, which DFT holds as they are. r²SCAN+rVV10 in our DFT code (PAW, 480 eV, dipole correction) relaxed up to 6 Å on each side of the interface, and the same atoms of each slab alone, for up to three pairs of endings. The values are those of the pair with the highest work of separation less the cost of its two cuts, which is the potential's less what the bare slabs gain in DFT. Band edges are those of the unstrained bulk crystals in HSE06, plus any spin–orbit shift, lined up by the atoms' potentials in each slab's middle, and followed to the interface along any field there. The spin–orbit shifts of Bi₂GeTe₄ are HSE06's own, on that build. They're how far the whole zone's edges move, against the mean potential, when the coupling is turned on. The spin–orbit shifts of BaO₂ are from r²SCAN in VASP.", "check_against_measurements": {"summary": "The valence offsets were compared with published measurements on 103 pairs, whatever face was measured, and the conduction offsets on 40, many of them derived from measured gaps. They were 0.91 and 0.93 eV off (root mean square). Half of the valence offsets were within 0.38 eV, but 19 missed by over 1 eV, and the worst by 3.9 eV. Sorted afterwards, those with a face that is said to be made neutral by a partly filled plane, or with a warning of a field, did no better than predicting no change, and those with a gap of over 6 eV were about 1.2 eV off. The work and the dipole are unchecked. About a fifth of the library was added after this comparison: most of its magnets, ordered alloys and semimetals, every crystal of over 24 atoms, and those with Pr, Nd or a noble gas.", "properties": {"valence offset": {"bar": "missed, with a mean error in a change of 0.92 eV, against a bar of 0.35 and 1.76 for predicting no change", "least_change_taken_as_resolved": "0.95 eV"}, "conduction offset": {"bar": "missed, with a mean error in a change of 0.70 eV, against a bar of 0.35 and 1.42 for predicting no change", "least_change_taken_as_resolved": "0.95 eV"}}}, "known_limit": "Our DFT code often warns that a k-mesh, which is shifted off Γ, lacks the crystal's symmetry. For 107 bulk crystals with that warning, the HSE06 gaps were within 0.1 eV of VASP's. Its effect on the slabs is untested.", "warnings": ["Nothing tests how far the two crystals would react in time, or whether this interface could be grown. Other faces, endings or oxygen contents can give very different values."], "caution": "Some of these results are doubtful; see the notes after them.", "substrate": {"formula": "BaO2", "space_group": "I4/mmm", "lattice_lengths_A": [3.79, 3.79, 6.813], "face": "(001)", "cells_in_the_ending": 1, "outer_planes_before_relaxing": "O, Ba at 0.7 Å, O at 1.5 Å", "on_the_relaxed_bare_face": "each element's outermost atom lies at a depth of 0.0 Å for O and 0.8 Å for Ba", "hse06_gap_eV": 3.86, "r2scan_rvv10_gap_without_spin_orbit_coupling_eV": 2.68, "spin_orbit_coupling_included": true, "bare_ionisation_energy_eV": 5.54, "bare_electron_affinity_eV": 1.68}, "film": {"formula": "Bi2GeTe4", "space_group": "R-3m", "lattice_lengths_A": [4.333, 4.333, 42.277], "face": "(0001)", "cells_in_the_ending": 1, "outer_planes_before_relaxing": "Te, Bi at 1.7 Å", "on_the_relaxed_bare_face": "each element's outermost atom lies at a depth of 0.0 Å for Te, 1.7 Å for Bi and 5.5 Å for Ge", "note": "The lattice lengths are the unstrained crystal's, and the bare levels the strained film's.", "hse06_gap_eV": 0.11, "r2scan_rvv10_gap_without_spin_orbit_coupling_eV": 0.88, "spin_orbit_coupling_included": true, "bare_ionisation_energy_eV": 5.15, "bare_electron_affinity_eV": 5.04}, "fit": "7 cells of Bi₂GeTe₄(0001) on 8 of BaO₂(001), with [10-10] along [100], in 114.9 Å² and 242 atoms; the film is strained by +1.0% and +0.0% in the plane and +0.1% along its normal", "values": {"valence_offset_eV": 0.63, "conduction_offset_eV": -3.12, "work_of_separation_J_per_m2": 0.34, "shortest_distance_across_A": 3.38, "interface_dipole_eV": 0.24, "alignment": "straddling (type I), with the lower conduction edge in Bi₂GeTe₄ and the higher valence edge in Bi₂GeTe₄"}, "standard_errors": {}, "definitions": {"valence_offset_eV": "The film's valence edge less the substrate's.", "conduction_offset_eV": "The film's conduction edge less the substrate's.", "work_of_separation_J_per_m2": "The energy to part the interface into two relaxed slabs, with the film still strained.", "shortest_distance_across_A": "The shortest distance between an atom of the substrate and one of the film.", "interface_dipole_eV": "How far joining raises the film's levels against the substrate's, from where a common vacuum level puts them."}, "search": ["the learned potential PET-MAD, with D3's dispersion, relaxed 32 placings, and has a work of separation of 0.35 J/m² for this one", "BaO₂ ends, before relaxing and in one cell of its face, in O, Ba at 0.7 Å, O at 1.5 Å", "Bi₂GeTe₄ ends, before relaxing and in one cell of its face, in Te, Bi at 1.7 Å"], "other_endings": [], "bonding": "shortest distance across 3.38 Å (Te–O, the film's atom first); contacts within 1.17 times their covalent radii and 0.7 Å of both atoms' shortest: Te–Ba 6.1 per nm² at 3.65–3.94 Å", "structure": {"cell_A": [[-7.581, 0.0, 0.0], [-3.79, -15.161, 0.0], [0.0, 0.0, 60.48]], "symbols": "O Ba O O Ba O O Ba O O Ba O O Ba O O Ba O O Ba O O Ba O O Ba O O Ba O O Ba O O Ba O O Ba O O Ba O O Ba O O Ba O O Ba O O Ba O O Ba O O Ba O O Ba O O Ba O O Ba O O Ba O O Ba O O Ba O O Ba O O Ba O O Ba O O Ba O O Ba O O Ba O O Ba O O Ba O O Ba O O Ba O O Ba O O Ba O O Ba O O Ba O O Ba O O Ba O O Ba O O Ba O O Ba O O Ba O O Ba O O Ba O Te Bi Te Ge Te Bi Te Te Bi Te Ge Te Bi Te Te Bi Te Ge Te Bi Te Te Bi Te Ge Te Bi Te Te Bi Te Ge Te Bi Te Te Bi Te Ge Te Bi Te Te Bi Te Ge Te Bi Te Te Bi Te Ge Te Bi Te Te Bi Te Ge Te Bi Te Te Bi Te Ge Te Bi Te Te Bi Te Ge Te Bi Te Te Bi Te Ge Te Bi Te Te Bi Te Ge Te Bi Te Te Bi Te Ge Te Bi Te", "substrate_atoms": 144, "positions_from_the_learned_potential_A": [[-3.79, -7.59, 7.05], [-5.69, -9.49, 7.8], [-7.59, -11.38, 8.54], [-5.69, -9.47, 10.44], [-7.58, -11.38, 11.18], [-5.69, -9.48, 11.92], [-3.79, -7.58, 13.84], [-5.69, -9.48, 14.58], [-7.58, -11.37, 15.33], [-5.69, -9.48, 17.24], [-7.58, -11.37, 17.99], [-5.69, -9.48, 18.73], [-3.79, -7.58, 20.65], [-5.69, -9.48, 21.41], [-7.58, -11.37, 22.13], [-5.69, -9.47, 24.02], [-7.58, -11.37, 24.81], [-5.68, -9.48, 25.51], [-3.79, -3.8, 7.05], [-5.69, -5.7, 7.8], [-7.59, -7.59, 8.54], [-5.69, -5.68, 10.44], [-7.58, -7.59, 11.18], [-5.69, -5.69, 11.92], [-3.79, -3.79, 13.84], [-5.69, -5.69, 14.58], [-7.58, -7.58, 15.33], [-5.69, -5.69, 17.24], [-7.58, -7.58, 17.99], [-5.69, -5.69, 18.73], [-3.79, -3.79, 20.65], [-5.69, -5.69, 21.41], [-7.58, -7.58, 22.13], [-5.69, -5.68, 24.02], [-7.58, -7.58, 24.82], [-5.68, -5.68, 25.51], [-3.79, -0.01, 7.05], [-5.69, -1.91, 7.8], [-7.59, -3.8, 8.54], [-5.69, -1.89, 10.44], [-7.58, -3.8, 11.18], [-5.69, -1.9, 11.92], [-3.79, -0.0, 13.84], [-5.69, -1.9, 14.58], [-7.58, -3.79, 15.33], [-5.69, -1.9, 17.24], [-7.58, -3.79, 17.99], [-5.69, -1.9, 18.73], [-3.79, -0.0, 20.65], [-5.69, -1.9, 21.41], [-7.58, -3.79, 22.13], [-5.69, -1.89, 24.02], [-7.58, -3.79, 24.82], [-5.68, -1.89, 25.51], [-7.58, -7.59, 7.05], [-9.48, -9.49, 7.8], [-3.8, -11.38, 8.54], [-9.48, -9.47, 10.44], [-3.79, -11.38, 11.18], [-9.48, -9.48, 11.92], [-7.58, -7.58, 13.84], [-9.48, -9.48, 14.58], [-3.79, -11.37, 15.33], [-9.48, -9.48, 17.24], [-3.79, -11.37, 17.99], [-9.48, -9.48, 18.73], [-7.58, -7.58, 20.65], [-9.47, -9.48, 21.41], [-3.79, -11.37, 22.13], [-9.47, -9.47, 24.02], [-3.79, -11.37, 24.79], [-9.47, -9.47, 25.51], [-7.58, -3.8, 7.05], [-1.9, -5.7, 7.8], [-3.8, -7.59, 8.54], [-1.9, -5.68, 10.44], [-3.79, -7.59, 11.18], [-1.9, -5.69, 11.92], [-7.58, -3.79, 13.84], [-1.9, -5.69, 14.58], [-3.79, -7.58, 15.33], [-1.9, -5.69, 17.24], [-3.79, -7.58, 17.99], [-1.9, -5.69, 18.73], [-7.58, -3.79, 20.65], [-1.89, -5.69, 21.41], [-3.79, -7.58, 22.13], [-1.89, -5.68, 24.02], [-3.79, -7.58, 24.79], [-1.89, -5.68, 25.51], [-0.0, -0.01, 7.05], [-1.9, -1.91, 7.8], [-3.8, -3.8, 8.54], [-1.9, -1.89, 10.44], [-3.79, -3.8, 11.18], [-1.9, -1.9, 11.92], [-0.0, -0.0, 13.84], [-1.9, -1.9, 14.58], [-3.79, -3.79, 15.33], [-1.9, -1.9, 17.24], [-3.79, -3.79, 17.99], [-1.9, -1.9, 18.73], [-0.0, -0.0, 20.65], [-1.89, -1.9, 21.41], [-3.79, -3.79, 22.13], [-1.89, -1.89, 24.02], [-3.79, -3.79, 24.79], [-1.89, -1.89, 25.51], [-3.79, -11.38, 7.05], [-5.69, -13.28, 7.8], [-3.8, -0.01, 8.54], [-5.69, -13.26, 10.44], [-3.79, -0.01, 11.18], [-5.69, -13.27, 11.92], [-3.79, -11.37, 13.84], [-5.69, -13.27, 14.58], [-7.58, -15.16, 15.33], [-5.69, -13.27, 17.24], [-3.79, 0.0, 17.99], [-5.69, -13.27, 18.73], [-3.79, -11.37, 20.65], [-5.69, -13.27, 21.41], [-3.79, -0.0, 22.13], [-5.68, -13.26, 24.02], [-3.79, -0.01, 24.81], [-5.68, -13.26, 25.51], [-7.58, -11.38, 7.05], [-9.48, -13.28, 7.8], [-0.01, -0.01, 8.54], [-9.48, -13.26, 10.44], [-0.0, -0.01, 11.18], [-9.48, -13.27, 11.92], [-7.58, -11.37, 13.84], [-9.48, -13.27, 14.58], [-11.37, -15.16, 15.33], [-9.48, -13.27, 17.24], [0.0, 0.0, 17.99], [-9.48, -13.27, 18.73], [-7.58, -11.37, 20.65], [-9.48, -13.27, 21.41], [-11.37, -15.16, 22.13], [-9.47, -13.26, 24.02], [-3.79, -15.16, 24.81], [-9.47, -13.26, 25.51], [-8.88, -11.96, 53.43], [-3.82, -7.63, 51.71], [-2.54, -9.8, 49.61], [-8.85, -11.97, 47.97], [-3.79, -7.63, 46.32], [-2.53, -9.8, 44.23], [-8.83, -11.97, 42.49], [-3.8, -11.96, 39.33], [-2.54, -9.8, 37.6], [-8.85, -11.96, 35.51], [-7.59, -9.8, 33.86], [-2.5, -9.79, 32.21], [-8.83, -11.94, 30.14], [-7.54, -9.8, 28.4], [-5.09, -14.13, 53.43], [-7.61, -9.8, 51.71], [-6.33, -11.96, 49.61], [-5.06, -14.13, 47.97], [-7.58, -9.8, 46.32], [-6.32, -11.97, 44.23], [-5.04, -14.13, 42.49], [-7.59, -14.13, 39.33], [-6.33, -11.97, 37.6], [-5.06, -14.13, 35.51], [-3.8, -11.97, 33.86], [-6.31, -11.97, 32.22], [-5.05, -14.15, 30.14], [-3.76, -11.96, 28.43], [-1.3, -3.3, 53.43], [-7.61, -14.13, 51.71], [-2.54, -1.13, 49.61], [-1.27, -3.3, 47.97], [-7.58, -14.13, 46.32], [-2.53, -1.14, 44.23], [-1.25, -3.3, 42.49], [-3.8, -3.3, 39.33], [-2.54, -1.14, 37.6], [-1.27, -3.3, 35.51], [-7.59, -1.14, 33.86], [-2.51, -1.14, 32.21], [-1.25, -3.31, 30.14], [-7.55, -1.13, 28.41], [-5.09, -1.13, 53.43], [-3.82, -11.96, 51.71], [-10.12, -14.13, 49.61], [-5.06, -1.14, 47.97], [-3.79, -11.96, 46.32], [-10.11, -14.13, 44.23], [-5.04, -1.14, 42.49], [-7.59, -1.13, 39.33], [-10.12, -14.13, 37.6], [-5.06, -1.14, 35.51], [-7.59, -14.13, 33.86], [-10.09, -14.12, 32.21], [-5.05, -1.11, 30.14], [-7.55, -14.14, 28.41], [-8.88, -7.63, 53.43], [-3.82, -3.3, 51.71], [-2.54, -5.47, 49.61], [-8.85, -7.63, 47.97], [-3.79, -3.3, 46.32], [-2.53, -5.47, 44.23], [-8.83, -7.63, 42.49], [-3.8, -7.63, 39.33], [-2.54, -5.47, 37.6], [-8.85, -7.63, 35.51], [-7.59, -5.47, 33.86], [-2.5, -5.47, 32.2], [-8.83, -7.63, 30.15], [-7.54, -5.46, 28.4], [-5.09, -5.46, 53.43], [-7.61, -1.14, 51.71], [-6.33, -3.3, 49.61], [-5.06, -5.47, 47.97], [-7.58, -1.14, 46.32], [-6.32, -3.3, 44.23], [-5.04, -5.47, 42.49], [-7.59, -5.47, 39.33], [-6.33, -3.3, 37.6], [-5.06, -5.47, 35.51], [-3.8, -3.3, 33.86], [-6.31, -3.3, 32.23], [-5.06, -5.46, 30.14], [-3.76, -3.3, 28.43], [-5.09, -9.8, 53.43], [-7.61, -5.47, 51.71], [-6.33, -7.63, 49.61], [-5.06, -9.8, 47.97], [-7.58, -5.47, 46.32], [-6.32, -7.63, 44.23], [-5.04, -9.8, 42.49], [-7.59, -9.8, 39.33], [-6.33, -7.63, 37.6], [-5.06, -9.8, 35.51], [-3.8, -7.63, 33.86], [-6.31, -7.63, 32.23], [-5.06, -9.81, 30.14], [-3.76, -7.63, 28.45]], "relaxed_positions_A": [[-3.79, -7.59, 7.05], [-5.69, -9.49, 7.8], [-7.59, -11.38, 8.54], [-5.69, -9.47, 10.44], [-7.58, -11.38, 11.18], [-5.69, -9.48, 11.92], [-3.79, -7.58, 13.84], [-5.69, -9.48, 14.58], [-7.58, -11.37, 15.33], [-5.69, -9.48, 17.24], [-7.58, -11.37, 17.99], [-5.69, -9.48, 18.73], [-3.79, -7.58, 20.65], [-5.69, -9.48, 21.4], [-7.58, -11.37, 22.13], [-5.69, -9.47, 24.06], [-7.58, -11.38, 24.79], [-5.68, -9.48, 25.55], [-3.79, -3.8, 7.05], [-5.69, -5.7, 7.8], [-7.59, -7.59, 8.54], [-5.69, -5.68, 10.44], [-7.58, -7.59, 11.18], [-5.69, -5.69, 11.92], [-3.79, -3.79, 13.84], [-5.69, -5.69, 14.58], [-7.58, -7.58, 15.33], [-5.69, -5.69, 17.24], [-7.58, -7.58, 17.99], [-5.69, -5.69, 18.73], [-3.79, -3.79, 20.65], [-5.69, -5.69, 21.4], [-7.58, -7.58, 22.13], [-5.69, -5.69, 24.06], [-7.58, -7.58, 24.8], [-5.68, -5.68, 25.55], [-3.79, -0.01, 7.05], [-5.69, -1.91, 7.8], [-7.59, -3.8, 8.54], [-5.69, -1.89, 10.44], [-7.58, -3.8, 11.18], [-5.69, -1.9, 11.92], [-3.79, 0.0, 13.84], [-5.69, -1.9, 14.58], [-7.58, -3.79, 15.33], [-5.69, -1.9, 17.24], [-7.58, -3.79, 17.99], [-5.69, -1.9, 18.73], [-3.79, 0.0, 20.65], [-5.69, -1.9, 21.4], [-7.58, -3.79, 22.13], [-5.69, -1.9, 24.06], [-7.58, -3.79, 24.79], [-5.68, -1.89, 25.55], [-7.58, -7.59, 7.05], [-9.48, -9.49, 7.8], [-3.8, -11.38, 8.54], [-9.48, -9.47, 10.44], [-3.79, -11.38, 11.18], [-9.48, -9.48, 11.92], [-7.58, -7.58, 13.84], [-9.48, -9.48, 14.58], [-3.79, -11.37, 15.33], [-9.48, -9.48, 17.24], [-3.79, -11.37, 17.99], [-9.48, -9.48, 18.73], [-7.58, -7.58, 20.65], [-9.47, -9.48, 21.4], [-3.79, -11.37, 22.13], [-9.47, -9.47, 24.06], [-3.79, -11.36, 24.76], [-9.48, -9.47, 25.55], [-7.58, -3.8, 7.05], [-1.9, -5.7, 7.8], [-3.8, -7.59, 8.54], [-1.9, -5.68, 10.44], [-3.79, -7.59, 11.18], [-1.9, -5.69, 11.92], [-7.58, -3.79, 13.84], [-1.9, -5.69, 14.58], [-3.79, -7.58, 15.33], [-1.9, -5.69, 17.24], [-3.79, -7.58, 17.99], [-1.9, -5.69, 18.73], [-7.58, -3.79, 20.65], [-1.89, -5.69, 21.4], [-3.79, -7.58, 22.13], [-1.89, -5.68, 24.06], [-3.79, -7.58, 24.75], [-1.9, -5.69, 25.55], [-0.0, -0.01, 7.05], [-1.9, -1.91, 7.8], [-3.8, -3.8, 8.54], [-1.9, -1.89, 10.44], [-3.79, -3.8, 11.18], [-1.9, -1.9, 11.92], [0.0, 0.0, 13.84], [-1.9, -1.9, 14.58], [-3.79, -3.79, 15.33], [-1.9, -1.9, 17.24], [-3.79, -3.79, 17.99], [-1.9, -1.9, 18.73], [0.0, 0.0, 20.65], [-1.89, -1.9, 21.4], [-3.79, -3.79, 22.13], [-1.89, -1.89, 24.06], [-3.79, -3.8, 24.76], [-1.89, -1.9, 25.55], [-3.79, -11.38, 7.05], [-5.69, -13.28, 7.8], [-3.8, -0.01, 8.54], [-5.69, -13.26, 10.44], [-3.79, -0.01, 11.18], [-5.69, -13.27, 11.92], [-3.79, -11.37, 13.84], [-5.69, -13.27, 14.58], [-7.58, -15.16, 15.33], [-5.69, -13.27, 17.24], [-3.79, 0.0, 17.99], [-5.69, -13.27, 18.73], [-3.79, -11.37, 20.65], [-5.69, -13.27, 21.4], [-3.79, -0.0, 22.13], [-5.69, -13.26, 24.06], [-3.79, -0.01, 24.78], [-5.68, -13.27, 25.55], [-7.58, -11.38, 7.05], [-9.48, -13.28, 7.8], [-0.01, -0.01, 8.54], [-9.48, -13.26, 10.44], [-0.0, -0.01, 11.18], [-9.48, -13.27, 11.92], [-7.58, -11.37, 13.84], [-9.48, -13.27, 14.58], [-11.37, -15.16, 15.33], [-9.48, -13.27, 17.24], [0.0, 0.0, 17.99], [-9.48, -13.27, 18.73], [-7.58, -11.37, 20.65], [-9.47, -13.27, 21.4], [-11.37, -15.16, 22.13], [-9.47, -13.27, 24.06], [-3.79, -15.15, 24.78], [-9.47, -13.26, 25.55], [-8.86, -11.96, 53.4], [-3.8, -7.63, 51.67], [-2.52, -9.8, 49.57], [-8.83, -11.96, 47.94], [-3.77, -7.63, 46.28], [-2.51, -9.8, 44.19], [-8.82, -11.96, 42.46], [-3.79, -11.96, 39.3], [-2.52, -9.8, 37.56], [-8.83, -11.96, 35.47], [-7.57, -9.8, 33.83], [-2.51, -9.8, 32.18], [-8.83, -11.94, 30.1], [-7.56, -9.79, 28.35], [-5.07, -14.13, 53.4], [-7.59, -9.8, 51.67], [-6.31, -11.96, 49.57], [-5.04, -14.13, 47.94], [-7.56, -9.8, 46.28], [-6.3, -11.96, 44.19], [-5.03, -14.13, 42.46], [-7.58, -14.13, 39.3], [-6.31, -11.96, 37.56], [-5.04, -14.13, 35.47], [-3.78, -11.96, 33.83], [-6.3, -11.96, 32.18], [-5.05, -14.16, 30.1], [-3.77, -11.97, 28.39], [-1.28, -3.3, 53.4], [-7.59, -14.13, 51.67], [-2.52, -1.13, 49.57], [-1.25, -3.3, 47.94], [-7.56, -14.13, 46.28], [-2.51, -1.13, 44.19], [-1.24, -3.3, 42.46], [-3.79, -3.3, 39.3], [-2.52, -1.13, 37.56], [-1.25, -3.3, 35.47], [-7.57, -1.13, 33.83], [-2.51, -1.14, 32.18], [-1.25, -3.32, 30.11], [-7.56, -1.15, 28.37], [-5.07, -1.13, 53.4], [-3.8, -11.96, 51.67], [-10.1, -14.13, 49.57], [-5.04, -1.13, 47.94], [-3.77, -11.96, 46.28], [-10.09, -14.13, 44.19], [-5.03, -1.13, 42.46], [-7.58, -1.13, 39.3], [-10.1, -14.13, 37.56], [-5.04, -1.13, 35.47], [-7.57, -14.13, 33.83], [-10.09, -14.13, 32.18], [-5.05, -1.11, 30.09], [-7.56, -14.12, 28.37], [-8.86, -7.63, 53.4], [-3.8, -3.3, 51.67], [-2.52, -5.46, 49.57], [-8.83, -7.63, 47.94], [-3.77, -3.3, 46.28], [-2.51, -5.47, 44.19], [-8.82, -7.63, 42.46], [-3.79, -7.63, 39.3], [-2.52, -5.47, 37.56], [-8.83, -7.63, 35.47], [-7.57, -5.47, 33.83], [-2.51, -5.47, 32.18], [-8.83, -7.63, 30.11], [-7.56, -5.47, 28.35], [-5.07, -5.46, 53.4], [-7.59, -1.13, 51.67], [-6.31, -3.3, 49.57], [-5.04, -5.47, 47.94], [-7.56, -1.13, 46.28], [-6.3, -3.3, 44.19], [-5.03, -5.47, 42.46], [-7.58, -5.46, 39.3], [-6.31, -3.3, 37.56], [-5.04, -5.46, 35.47], [-3.78, -3.3, 33.83], [-6.3, -3.3, 32.19], [-5.06, -5.45, 30.09], [-3.77, -3.29, 28.39], [-5.07, -9.79, 53.4], [-7.59, -5.46, 51.67], [-6.31, -7.63, 49.57], [-5.04, -9.8, 47.94], [-7.56, -5.46, 46.28], [-6.3, -7.63, 44.19], [-5.03, -9.8, 42.46], [-7.58, -9.8, 39.3], [-6.31, -7.63, 37.56], [-5.04, -9.8, 35.47], [-3.78, -7.63, 33.83], [-6.3, -7.63, 32.19], [-5.05, -9.81, 30.09], [-3.77, -7.63, 28.4]], "largest_force_eV_per_A": 0.014}, "notes_on_the_results": {"warnings": ["Spin–orbit coupling may close or invert Bi₂GeTe₄'s gap, so its edges may be out by a few tenths of an eV.", "The comparison with measurements had no search of the whole zone, and took every spin–orbit shift from r²SCAN, so it doesn't test how the edges of Bi₂GeTe₄ are found here."]}, "run_times": ["structure search with the learned potential PET-MAD and D3 (242 atoms): 384 s on 16 vCPUs (Intel Xeon).", "r²SCAN+rVV10 potentials and edges of a bulk crystal in our DFT code, 2 runs (3 to 7 atoms): 4 to 7 s each on 16 vCPUs (AMD EPYC, Intel Xeon).", "HSE06 band edges of a bulk crystal in our DFT code, 2 runs (3 to 7 atoms): 8 to 14 s each on 16 vCPUs (AMD EPYC).", "r²SCAN+rVV10 relaxation of a slab in our DFT code, 3 runs (98 to 242 atoms): 102 to 2,112 s each on 16 vCPUs (AMD EPYC, Intel Xeon).", "r²SCAN+rVV10 single point of a slab in our DFT code (242 atoms): 409 s on 60 vCPUs (Intel Xeon).", "r²SCAN+rVV10 single point of a slab in our DFT code, 2 runs (98 to 144 atoms): 52 to 149 s each on 16 vCPUs (AMD EPYC).", "HSE06 band edges of BaO₂, at listed points and over the zone, in our DFT code (3 atoms): 9 s on 16 vCPUs (AMD EPYC).", "HSE06 band edges of Bi₂GeTe₄, at listed points and over the zone, in our DFT code (7 atoms): 21 s on 16 vCPUs (Intel Xeon).", "HSE06 band edges of Bi₂GeTe₄ over the zone, without and with spin–orbit coupling, each started from r²SCAN, in our DFT code (7 atoms): 93 s on 16 vCPUs (Intel Xeon)."]}